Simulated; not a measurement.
{"formula": "Cs2NaIrH6", "space_group": "P-3m1", "property": "Bader charges", "method": {"name": "r²SCAN, with Bader's analysis of the density", "program": "our DFT code", "known_error": "In our tests on over 100 crystals, our DFT code's and VASP's mean charges of an element differed by 0.01 e in the median, and by about 0.3 e at most, in perchlorates, where our DFT code's match a calculation with all the electrons."}, "notes": ["A Bader charge is not an oxidation state: in a salt it's usually smaller, and in an alloy it also counts how the atoms share the space.", "Our own script averages the atoms' charges, and gives any maximum of the density on a bond between two like atoms of a non-metal or metalloid to those atoms.", "The values leave out spin–orbit coupling.", "The remaining notes are on the crystal's structure and ground state.", "The gap in r²SCAN is typically 20 to 30% too narrow, by our tests.", "With spin–orbit coupling a gap in r²SCAN is usually too narrow, so it needn't be nearer the real one than the gap without."], "structure": {"cell": {"a": 6.338, "c": 5.601}, "sites": [["Cs", "2d", "1/3", "2/3", 0.2954], ["Na", "1a", 0, 0, 0], ["Ir", "1b", 0, 0, 0.5], ["H", "6i", 0.1269, 0.8731, 0.6694]], "relaxed_in": "r²SCAN", "starting_structure": "a guess, made by putting other elements into another crystal's structure, and relaxing or resizing it with learned potentials"}, "values": {"mean_charges_e": {"Cs": 0.81, "Na": 0.83, "Ir": 0.08, "H": -0.42}, "mean_basin_volumes_Å3": {"Cs": 42.0, "Na": 10.6, "Ir": 20.5, "H": 12.2}}, "ground_state": {"method": "r²SCAN", "program": "our DFT code", "energy_above_hull_meV_per_atom": 0, "magnetic_order": "none"}, "notes_on_the_results": {"notes": ["The basins leave out 3% of the cell, where the density is under 0.001 electrons per bohr³."]}, "run_times": {"this_property": ["Our DFT code, r²SCAN single point with Bader charges (10 atoms, 243 k-points): 15 s on 4 vCPUs (Intel Xeon)."]}}